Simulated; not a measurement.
{"material": "P-4m2 AlGaAs₂(112) [zincblende (110)] on Ia-3 Lu₂O₃(110)", "family": "junctions of semiconductors and insulators", "design": {"substrate": "Lu2O3", "film": "AlGaAs2", "fit": 1}, "method": "One abrupt interface between two stoichiometric slabs in vacuum, at 0 K, with the film strained to the substrate. Indices are on the axes of each space group's standard setting. Each crystal was relaxed beforehand in r²SCAN+rVV10 in VASP. The learned potential PET-MAD ranked its faces and endings, and with D3 chose the arrangement, and but for magnetic metals and some other magnets set the film's thinning and inner displacements and each slab's far face, which DFT holds as they are. r²SCAN+rVV10 in our DFT code (PAW, 480 eV, dipole correction) relaxed up to 6 Å on each side of the interface, and the same atoms of each slab alone, for up to three pairs of endings. The values are those of the pair with the highest work of separation less the cost of its two cuts, which is the potential's less what the bare slabs gain in DFT. Band edges are those of the unstrained bulk crystals in HSE06, plus any spin–orbit shift from r²SCAN in VASP, lined up by the atoms' potentials in each slab's middle, and followed to the interface along any field there.", "check_against_measurements": {"summary": "The valence offsets were compared with published measurements on 103 pairs, whatever face was measured, and the conduction offsets on 40, many of them derived from measured gaps. They were 0.91 and 0.93 eV off (root mean square). Half of the valence offsets were within 0.38 eV, but 19 missed by over 1 eV, and the worst by 3.9 eV. Sorted afterwards, those with a face that is said to be made neutral by a partly filled plane, or with a warning of a field, did no better than predicting no change, and those with a gap of over 6 eV were about 1.2 eV off. The work and the dipole are unchecked. About a fifth of the library was added after this comparison: most of its magnets, ordered alloys and semimetals, every crystal of over 24 atoms, and those with Pr, Nd or a noble gas.", "properties": {"valence offset": {"bar": "missed, with a mean error in a change of 0.92 eV, against a bar of 0.35 and 1.76 for predicting no change", "least_change_taken_as_resolved": "0.95 eV"}, "conduction offset": {"bar": "missed, with a mean error in a change of 0.70 eV, against a bar of 0.35 and 1.42 for predicting no change", "least_change_taken_as_resolved": "0.95 eV"}}}, "warnings": ["The 4f electrons of Lu are held in the core, as for a trivalent atom, by pslibrary's PAW files with an added f projector that was set by agreement with VASP.", "Only those faces of Lu₂O₃ that have small cells were tried, so it may have one of lower energy.", "AlGaAs₂ is a small ordered cell, which stands for a crystal whose mixed atoms are usually disordered. Its gap and band edges may differ from a random one's by a few tenths of an eV.", "Nothing tests how far the two crystals would react in time, or whether this interface could be grown. Other faces, endings or oxygen contents can give very different values."], "caution": "Some of these results are doubtful; see the notes after them.", "substrate": {"formula": "Lu2O3", "space_group": "Ia-3", "face": "(110)", "cells_in_the_ending": 1, "outer_planes_before_relaxing": "Lu₃O₃, LuO₃ at 0.4 Å, LuO₃ at 1.8 Å, Lu₃O₂ at 2.2 Å", "on_the_relaxed_bare_face": "each element's outermost atom lies at a depth of 0.0 Å for O and 0.1 Å for Lu", "hse06_gap_eV": 5.72, "r2scan_rvv10_gap_without_spin_orbit_coupling_eV": 4.64, "spin_orbit_coupling_included": true, "bare_ionisation_energy_eV": 6.01, "bare_electron_affinity_eV": 0.29}, "film": {"formula": "AlGaAs2", "space_group": "P-4m2", "face": "(112)", "cells_in_the_ending": 1, "outer_planes_before_relaxing": "AlGaAs₂, AlGaAs₂ at 2.0 Å", "on_the_relaxed_bare_face": "each element's outermost atom lies at a depth of 0.0 Å for As, 0.6 Å for Ga and 0.7 Å for Al", "note": "The lattice lengths are the unstrained crystal's, and the bare levels the strained film's.", "hse06_gap_eV": 1.75, "r2scan_rvv10_gap_without_spin_orbit_coupling_eV": 1.46, "spin_orbit_coupling_included": true, "bare_ionisation_energy_eV": 5.62, "bare_electron_affinity_eV": 3.87}, "fit": "3 cells of AlGaAs₂(112) on 2 of Lu₂O₃(110), with [20-1] along [001], in 148.3 Å² and 332 atoms; the film is strained by +4.6% and +4.4% in the plane and −2.2% along its normal", "values": {"valence_offset_eV": 1.65, "conduction_offset_eV": -2.31, "work_of_separation_J_per_m2": 0.86, "shortest_distance_across_A": 1.77, "interface_dipole_eV": 1.26, "alignment": "straddling (type I), with the lower conduction edge in AlGaAs₂ and the higher valence edge in AlGaAs₂"}, "standard_errors": {}, "definitions": {"valence_offset_eV": "The film's valence edge less the substrate's.", "conduction_offset_eV": "The film's conduction edge less the substrate's.", "work_of_separation_J_per_m2": "The energy to part the interface into two relaxed slabs, with the film still strained.", "shortest_distance_across_A": "The shortest distance between an atom of the substrate and one of the film.", "interface_dipole_eV": "How far joining raises the film's levels against the substrate's, from where a common vacuum level puts them."}, "search": ["the learned potential PET-MAD, with D3's dispersion, relaxed 64 placings of 2 pairs of endings, and has a work of separation of 0.92 J/m² for this one", "Lu₂O₃ ends, before relaxing and in one cell of its face, in Lu₃O₃, LuO₃ at 0.4 Å, LuO₃ at 1.8 Å, Lu₃O₂ at 2.2 Å", "AlGaAs₂ ends, before relaxing and in one cell of its face, in AlGaAs₂, AlGaAs₂ at 2.0 Å", "AlGaAs₂'s indices are on its ordered cell's axes, and its (112) is the (110) face of its parent zincblende"], "other_endings": ["in the same DFT with Lu₂O₃ ending in LuO₃, Lu₃O₂ at 0.4 Å, O at 0.6 Å, Lu₃O₃ at 2.0 Å, which ranks 0.05 J/m² behind: valence offset +2.36 eV, conduction offset −1.60 eV, dipole +1.77 eV and work of separation 0.81 J/m², with a bare ionisation energy of 6.21 eV for Lu₂O₃ and Al–O nearest across (its joined cell's furthest atom, of O, moved 1.32 Å; less sure, for a rearranged joined cell)"], "bonding": "shortest distance across 1.77 Å (Al–O, the film's atom first); contacts within 1.17 times their covalent radii and 0.7 Å of both atoms' shortest: Al–O 1.3 per nm² at 1.77 Å, As–Lu 5.4 per nm² at 2.87–3.48 Å, Ga–Lu 1.3 per nm² at 3.14–3.49 Å", "structure": {"cell_A": [[5.912, 8.36, 0.0], [-11.824, 8.36, 0.0], [0.0, 0.0, 53.76]], "symbols": "O Lu O O Lu Lu O O Lu O Lu O O O Lu Lu O O O Lu O Lu O O Lu Lu O O Lu O Lu O O O Lu Lu O O O Lu O Lu O O Lu Lu O O Lu O Lu O O O Lu Lu O O O Lu O Lu O O Lu Lu O O Lu O Lu O O O Lu Lu O O O Lu O Lu O O Lu Lu O O Lu O Lu O O O Lu Lu O O O Lu O Lu O O Lu Lu O O Lu O Lu O O O Lu Lu O O O Lu O Lu O O Lu Lu O O Lu O Lu O O O Lu Lu O O O Lu O Lu O O Lu Lu O O Lu O Lu O O O Lu Lu O O O Lu O Lu O O Lu Lu O O Lu O Lu O O O Lu Lu O O O Lu O Lu O O Lu Lu O O Lu O Lu O O O Lu Lu O O O Lu As Ga Al As As Ga Al As As Ga Al As As Ga Al As As Ga Al As As Ga Al As As Ga Al As As Ga Al As As Ga Al As As Ga Al As As Ga Al As As Ga Al As As Ga Al As As Ga Al As As Ga Al As As Ga Al As As Ga Al As As Ga Al As As Ga Al As As Ga Al As As Ga Al As As Ga Al As As Ga Al As As Ga Al As As Ga Al As As Ga Al As As Ga Al As As Ga Al As As Ga Al As As Ga Al As As Ga Al As As Ga Al As As Ga Al As", "substrate_atoms": 200, "positions_from_the_learned_potential_A": [[0.83, 4.13, 7.41], [-7.64, 8.57, 7.64], [-8.11, 10.65, 7.5], [-5.39, 14.08, 7.63], [1.49, 2.15, 7.82], [4.46, 6.32, 7.85], [2.37, 6.75, 7.65], [-3.62, 10.23, 8.0], [-1.2, 4.03, 7.99], [-9.64, 8.37, 8.04], [1.67, 5.17, 9.08], [5.08, 7.59, 9.37], [-6.75, 9.13, 9.42], [-7.91, 13.41, 9.4], [-7.57, 11.25, 9.5], [-1.66, 7.02, 9.41], [-5.45, 11.64, 9.66], [2.0, 3.0, 9.69], [-0.44, 5.22, 9.65], [-4.6, 9.59, 9.76], [-0.72, 8.26, 11.01], [4.23, 6.41, 11.14], [1.97, 6.21, 11.09], [-0.43, 2.23, 11.29], [-4.42, 12.55, 11.36], [-7.4, 8.36, 11.37], [-5.46, 14.49, 11.43], [-7.89, 10.52, 11.59], [-10.14, 10.32, 11.59], [-5.19, 8.43, 11.7], [-1.28, 7.18, 12.94], [-5.46, 11.49, 13.02], [-7.9, 13.77, 13.03], [-0.45, 5.08, 13.1], [1.67, 5.5, 13.18], [-4.24, 9.68, 13.18], [1.98, 3.36, 13.26], [0.83, 7.59, 13.34], [-10.99, 9.13, 13.35], [-7.59, 11.63, 13.42], [3.79, 8.36, 14.67], [-4.63, 12.68, 14.75], [-2.25, 6.5, 14.76], [-8.16, 10.13, 14.91], [4.43, 6.27, 14.99], [1.48, 2.09, 14.99], [-0.7, 2.41, 15.08], [2.25, 6.04, 15.23], [1.67, 8.22, 15.23], [-6.74, 12.55, 15.31], [-4.24, 9.27, 16.56], [2.12, 3.41, 16.64], [-0.83, 4.95, 16.65], [-10.85, 9.18, 16.73], [-1.67, 7.04, 16.8], [-7.59, 11.22, 16.8], [0.45, 7.46, 16.88], [4.94, 7.13, 16.96], [-6.36, 9.41, 16.97], [1.28, 5.36, 17.04], [-6.62, 12.45, 18.29], [1.28, 2.23, 18.37], [-3.93, 10.41, 18.38], [2.51, 6.41, 18.53], [-7.39, 8.36, 18.61], [-1.48, 4.18, 18.61], [-8.42, 10.31, 18.7], [-1.98, 6.31, 18.85], [-7.19, 14.49, 18.85], [0.7, 4.27, 18.93], [-7.23, 11.35, 20.21], [0.44, 7.29, 20.27], [-10.81, 9.6, 20.34], [-6.37, 9.26, 20.35], [-4.24, 9.66, 20.41], [1.68, 5.48, 20.46], [4.97, 7.52, 20.51], [-5.1, 11.79, 20.58], [-8.04, 13.3, 20.57], [-1.68, 7.45, 20.66], [0.94, 4.14, 22.03], [-7.57, 8.49, 22.04], [-8.24, 10.68, 22.04], [-5.06, 14.32, 22.3], [1.44, 2.06, 22.35], [-7.39, 14.56, 22.33], [2.28, 6.59, 22.33], [-3.66, 10.19, 22.46], [-1.3, 4.07, 22.65], [-9.69, 8.36, 22.76], [1.71, 5.13, 23.84], [5.15, 7.64, 23.71], [-6.53, 9.17, 23.72], [-7.99, 13.18, 23.83], [-7.51, 11.16, 24.02], [-1.72, 7.01, 23.96], [-5.48, 11.67, 23.97], [1.77, 2.92, 24.59], [-0.33, 5.47, 24.07], [-4.62, 9.61, 24.25], [-2.13, 12.49, 7.41], [1.23, 8.57, 7.64], [0.76, 10.65, 7.5], [-2.43, 5.72, 7.63], [-1.47, 10.51, 7.82], [-4.41, 6.32, 7.85], [-6.49, 6.75, 7.65], [-0.66, 1.87, 8.0], [-4.16, 12.39, 7.99], [-0.77, 8.37, 8.04], [-7.2, 5.17, 9.08], [-3.79, 7.59, 9.37], [2.12, 9.13, 9.42], [-4.96, 5.05, 9.4], [1.3, 11.25, 9.5], [-4.62, 15.38, 9.41], [-2.5, 3.28, 9.66], [-0.96, 11.36, 9.69], [-3.39, 13.58, 9.65], [-1.64, 1.23, 9.76], [-9.59, 8.26, 11.01], [-4.64, 6.41, 11.14], [-6.9, 6.21, 11.09], [-3.39, 10.59, 11.29], [-1.47, 4.19, 11.36], [1.47, 8.36, 11.37], [-2.51, 6.13, 11.43], [0.98, 10.52, 11.59], [-1.27, 10.32, 11.59], [3.67, 8.43, 11.7], [-4.24, 15.54, 12.94], [-2.51, 3.13, 13.02], [-4.94, 5.41, 13.03], [-3.4, 13.44, 13.1], [-7.19, 5.5, 13.18], [-1.28, 1.32, 13.18], [-0.97, 11.72, 13.26], [-8.04, 7.59, 13.34], [-2.12, 9.13, 13.35], [-4.63, 3.27, 13.42], [-5.08, 8.36, 14.67], [-1.67, 4.32, 14.75], [-5.21, 14.86, 14.76], [0.7, 10.13, 14.91], [-4.43, 6.27, 14.99], [-1.48, 10.45, 14.99], [-3.66, 10.77, 15.08], [-6.62, 6.04, 15.23], [-7.19, 8.22, 15.23], [-3.79, 4.18, 15.31], [-1.28, 0.91, 16.56], [-0.83, 11.77, 16.64], [-3.79, 13.31, 16.65], [-1.98, 9.18, 16.73], [-4.63, 15.4, 16.8], [1.28, 11.22, 16.8], [-8.42, 7.46, 16.88], [-3.93, 7.13, 16.96], [2.51, 9.41, 16.97], [-7.59, 5.36, 17.04], [-3.66, 4.09, 18.29], [-1.67, 10.59, 18.37], [-0.97, 2.05, 18.38], [-6.36, 6.41, 18.53], [1.48, 8.36, 18.61], [-4.43, 12.54, 18.61], [0.45, 10.31, 18.7], [-4.94, 14.68, 18.85], [-4.24, 6.13, 18.85], [-2.25, 12.63, 18.93], [-4.22, 3.03, 20.23], [-8.45, 7.32, 20.27], [-1.97, 9.58, 20.26], [2.53, 9.26, 20.35], [-1.28, 1.33, 20.44], [-7.19, 5.5, 20.45], [-3.93, 7.56, 20.47], [-2.09, 3.45, 20.63], [-5.1, 4.98, 20.57], [-4.64, 15.8, 20.7], [-2.15, 12.59, 22.04], [1.29, 8.49, 22.03], [0.7, 10.66, 21.99], [-2.29, 5.98, 22.19], [-1.45, 10.44, 22.3], [-4.48, 6.39, 22.32], [-6.66, 6.58, 22.33], [-0.72, 1.86, 22.49], [-4.28, 12.34, 22.42], [-0.83, 8.36, 22.63], [-7.03, 4.98, 23.82], [-3.75, 7.69, 23.98], [2.15, 9.15, 23.84], [-4.94, 4.84, 23.59], [1.28, 11.2, 24.06], [-4.69, 15.43, 24.09], [-2.46, 3.15, 24.17], [-0.94, 11.23, 24.19], [-2.98, 14.17, 24.91], [4.14, 9.47, 24.15], [-1.93, 5.89, 46.35], [-10.21, 10.47, 45.7], [-6.25, 11.87, 45.71], [2.0, 7.31, 46.33], [-6.91, 13.71, 44.24], [-1.47, 4.6, 44.28], [2.48, 5.99, 44.3], [0.98, 3.95, 44.22], [1.97, 7.38, 42.29], [-6.39, 12.24, 42.26], [1.49, 2.49, 42.25], [-1.96, 6.0, 42.26], [0.97, 3.93, 40.32], [2.47, 5.98, 40.31], [-1.47, 4.58, 40.31], [-6.9, 13.67, 40.3], [-1.98, 6.02, 38.36], [1.49, 2.5, 38.36], [-6.39, 12.25, 38.35], [1.98, 7.41, 38.35], [-6.9, 13.69, 36.4], [-1.46, 4.6, 36.4], [2.48, 5.98, 36.39], [1.0, 3.93, 36.39], [1.98, 7.42, 34.44], [-6.38, 12.26, 34.44], [1.5, 2.5, 34.43], [-1.95, 6.02, 34.43], [1.0, 3.94, 32.48], [2.5, 5.99, 32.48], [-1.45, 4.59, 32.48], [-6.87, 13.68, 32.47], [-1.93, 5.98, 30.5], [1.5, 2.54, 30.46], [-6.39, 12.26, 30.54], [2.01, 7.38, 30.49], [-6.88, 13.77, 28.58], [-1.37, 4.55, 28.51], [2.47, 5.94, 28.52], [1.04, 3.89, 28.36], [1.98, 7.27, 26.48], [3.58, 9.05, 27.17], [1.64, 2.48, 26.3], [-2.03, 6.03, 26.65], [-3.9, 11.46, 46.35], [-0.36, 7.68, 45.7], [3.6, 9.09, 45.71], [-5.88, 4.52, 46.33], [-2.97, 2.56, 44.24], [-3.44, 10.18, 44.28], [0.5, 11.56, 44.3], [-0.99, 9.52, 44.22], [-5.91, 4.59, 42.29], [3.46, 9.45, 42.26], [-0.48, 8.07, 42.25], [-3.93, 11.58, 42.26], [-1.0, 9.5, 40.32], [0.5, 11.56, 40.31], [-3.45, 10.15, 40.31], [-2.96, 2.53, 40.3], [-3.95, 11.59, 38.36], [-0.48, 8.08, 38.36], [3.46, 9.46, 38.35], [-5.91, 4.62, 38.35], [-2.95, 2.54, 36.4], [-3.43, 10.17, 36.4], [0.51, 11.55, 36.39], [-0.97, 9.5, 36.39], [-5.9, 4.63, 34.44], [3.48, 9.47, 34.44], [-0.47, 8.07, 34.43], [-3.92, 11.59, 34.43], [-0.97, 9.51, 32.48], [0.53, 11.57, 32.48], [-3.42, 10.16, 32.48], [-2.93, 2.54, 32.47], [-3.94, 11.63, 30.57], [-0.44, 8.05, 30.56], [3.47, 9.46, 30.55], [-5.89, 4.64, 30.53], [-2.97, 2.56, 28.57], [-3.41, 10.2, 28.65], [0.47, 11.62, 28.54], [-0.96, 9.57, 28.63], [-5.93, 4.65, 26.6], [-4.38, 6.43, 27.17], [-0.36, 7.75, 27.21], [-3.89, 11.38, 26.61], [0.04, 0.31, 46.35], [-2.33, 13.26, 45.7], [-4.28, 6.3, 45.71], [-7.85, 10.09, 46.33], [-4.94, 8.13, 44.24], [-5.41, 15.75, 44.28], [-7.38, 8.78, 44.3], [-8.87, 6.73, 44.22], [-7.88, 10.17, 42.29], [-4.42, 6.66, 42.26], [-2.45, 13.64, 42.25], [0.01, 0.43, 42.26], [-8.88, 6.71, 40.32], [-7.38, 8.77, 40.31], [-5.42, 15.73, 40.31], [-4.93, 8.1, 40.3], [-0.01, 0.45, 38.36], [-2.45, 13.65, 38.36], [-4.42, 6.67, 38.35], [-7.88, 10.19, 38.35], [-4.93, 8.11, 36.4], [-5.4, 15.74, 36.4], [-7.37, 8.77, 36.39], [-8.86, 6.71, 36.39], [-7.87, 10.21, 34.44], [-4.41, 6.69, 34.44], [-2.44, 13.65, 34.43], [0.02, 0.44, 34.43], [-8.85, 6.73, 32.48], [-7.35, 8.78, 32.48], [-5.39, 15.74, 32.48], [-4.9, 8.11, 32.47], [0.0, 0.48, 30.54], [-2.44, 13.68, 30.5], [-4.39, 6.66, 30.56], [-7.87, 10.2, 30.52], [-4.95, 8.2, 28.68], [-5.36, 15.8, 28.58], [-7.4, 8.74, 28.59], [-8.88, 6.71, 28.49], [-7.8, 10.19, 26.68], [-6.18, 11.94, 27.17], [-2.63, 13.55, 26.54], [0.09, 0.43, 26.53]], "relaxed_positions_A": [[0.83, 4.13, 7.41], [-7.64, 8.57, 7.64], [-8.11, 10.65, 7.5], [-5.39, 14.08, 7.63], [1.49, 2.15, 7.82], [4.46, 6.32, 7.85], [2.37, 6.75, 7.65], [-3.62, 10.23, 8.0], [-1.2, 4.03, 7.99], [-9.64, 8.37, 8.04], [1.67, 5.17, 9.08], [5.08, 7.59, 9.37], [-6.75, 9.13, 9.42], [-7.91, 13.41, 9.4], [-7.57, 11.25, 9.5], [-1.66, 7.02, 9.41], [-5.45, 11.64, 9.66], [2.0, 3.0, 9.69], [-0.44, 5.22, 9.65], [-4.6, 9.59, 9.76], [-0.72, 8.26, 11.01], [4.23, 6.41, 11.14], [1.97, 6.21, 11.09], [-0.43, 2.23, 11.29], [-4.42, 12.55, 11.36], [-7.4, 8.36, 11.37], [-5.46, 14.49, 11.43], [-7.89, 10.52, 11.59], [-10.14, 10.32, 11.59], [-5.19, 8.43, 11.7], [-1.28, 7.18, 12.94], [-5.46, 11.49, 13.02], [-7.9, 13.77, 13.03], [-0.45, 5.08, 13.1], [1.67, 5.5, 13.18], [-4.24, 9.68, 13.18], [1.98, 3.36, 13.26], [0.83, 7.59, 13.34], [-10.99, 9.13, 13.35], [-7.59, 11.63, 13.42], [3.79, 8.36, 14.67], [-4.63, 12.68, 14.75], [-2.25, 6.5, 14.76], [-8.16, 10.13, 14.91], [4.43, 6.27, 14.99], [1.48, 2.09, 14.99], [-0.7, 2.41, 15.08], [2.25, 6.04, 15.23], [1.67, 8.22, 15.23], [-6.74, 12.55, 15.31], [-4.24, 9.27, 16.56], [2.12, 3.41, 16.64], [-0.83, 4.95, 16.65], [-10.85, 9.18, 16.73], [-1.67, 7.04, 16.8], [-7.59, 11.22, 16.8], [0.45, 7.46, 16.88], [4.94, 7.13, 16.96], [-6.36, 9.41, 16.97], [1.28, 5.36, 17.04], [-6.62, 12.45, 18.29], [1.28, 2.23, 18.37], [-3.93, 10.41, 18.38], [2.51, 6.41, 18.53], [-7.39, 8.36, 18.61], [-1.48, 4.18, 18.61], [-8.42, 10.31, 18.7], [-1.98, 6.31, 18.85], [-7.19, 14.49, 18.85], [0.7, 4.27, 18.93], [-7.23, 11.35, 20.17], [0.44, 7.3, 20.25], [-10.83, 9.59, 20.31], [-6.37, 9.27, 20.33], [-4.24, 9.66, 20.39], [1.69, 5.49, 20.42], [4.98, 7.52, 20.5], [-5.1, 11.78, 20.57], [-8.03, 13.31, 20.55], [-1.68, 7.47, 20.63], [0.95, 4.13, 21.98], [-7.58, 8.49, 21.99], [-8.24, 10.66, 21.98], [-5.07, 14.32, 22.26], [1.44, 2.06, 22.28], [-7.4, 14.58, 22.29], [2.28, 6.6, 22.27], [-3.66, 10.21, 22.43], [-1.29, 4.07, 22.58], [-9.7, 8.37, 22.7], [1.7, 5.12, 23.75], [5.15, 7.65, 23.66], [-6.54, 9.2, 23.65], [-8.0, 13.19, 23.75], [-7.5, 11.18, 23.92], [-1.72, 7.01, 23.88], [-5.47, 11.67, 23.96], [1.8, 2.93, 24.52], [-0.33, 5.47, 23.99], [-4.64, 9.59, 24.18], [-2.13, 12.49, 7.41], [1.23, 8.57, 7.64], [0.76, 10.65, 7.5], [-2.43, 5.72, 7.63], [-1.47, 10.51, 7.82], [-4.41, 6.32, 7.85], [-6.49, 6.75, 7.65], [-0.66, 1.87, 8.0], [-4.16, 12.39, 7.99], [-0.77, 8.37, 8.04], [-7.2, 5.17, 9.08], [-3.79, 7.59, 9.37], [2.12, 9.13, 9.42], [-4.96, 5.05, 9.4], [1.3, 11.25, 9.5], [-4.62, 15.38, 9.41], [-2.5, 3.28, 9.66], [-0.96, 11.36, 9.69], [-3.39, 13.58, 9.65], [-1.64, 1.23, 9.76], [-9.59, 8.26, 11.01], [-4.64, 6.41, 11.14], [-6.9, 6.21, 11.09], [-3.39, 10.59, 11.29], [-1.47, 4.19, 11.36], [1.47, 8.36, 11.37], [-2.51, 6.13, 11.43], [0.98, 10.52, 11.59], [-1.27, 10.32, 11.59], [3.67, 8.43, 11.7], [-4.24, 15.54, 12.94], [-2.51, 3.13, 13.02], [-4.94, 5.41, 13.03], [-3.4, 13.44, 13.1], [-7.19, 5.5, 13.18], [-1.28, 1.32, 13.18], [-0.97, 11.72, 13.26], [-8.04, 7.59, 13.34], [-2.12, 9.13, 13.35], [-4.63, 3.27, 13.42], [-5.08, 8.36, 14.67], [-1.67, 4.32, 14.75], [-5.21, 14.86, 14.76], [0.7, 10.13, 14.91], [-4.43, 6.27, 14.99], [-1.48, 10.45, 14.99], [-3.66, 10.77, 15.08], [-6.62, 6.04, 15.23], [-7.19, 8.22, 15.23], [-3.79, 4.18, 15.31], [-1.28, 0.91, 16.56], [-0.83, 11.77, 16.64], [-3.79, 13.31, 16.65], [-1.98, 9.18, 16.73], [-4.63, 15.4, 16.8], [1.28, 11.22, 16.8], [-8.42, 7.46, 16.88], [-3.93, 7.13, 16.96], [2.51, 9.41, 16.97], [-7.59, 5.36, 17.04], [-3.66, 4.09, 18.29], [-1.67, 10.59, 18.37], [-0.97, 2.05, 18.38], [-6.36, 6.41, 18.53], [1.48, 8.36, 18.61], [-4.43, 12.54, 18.61], [0.45, 10.31, 18.7], [-4.94, 14.68, 18.85], [-4.24, 6.13, 18.85], [-2.25, 12.63, 18.93], [-4.22, 3.02, 20.19], [-8.44, 7.32, 20.25], [-1.99, 9.58, 20.25], [2.52, 9.26, 20.33], [-1.29, 1.33, 20.41], [-7.18, 5.51, 20.42], [-3.92, 7.56, 20.45], [-2.09, 3.44, 20.59], [-5.09, 4.98, 20.55], [-4.64, 15.81, 20.67], [-2.16, 12.59, 21.99], [1.28, 8.49, 21.98], [0.69, 10.65, 21.93], [-2.29, 5.99, 22.14], [-1.46, 10.45, 22.25], [-4.48, 6.37, 22.27], [-6.65, 6.59, 22.28], [-0.7, 1.88, 22.43], [-4.28, 12.34, 22.4], [-0.85, 8.37, 22.58], [-7.04, 4.99, 23.73], [-3.76, 7.67, 23.94], [2.14, 9.16, 23.78], [-4.96, 4.84, 23.53], [1.28, 11.2, 23.96], [-4.7, 15.45, 24.02], [-2.47, 3.15, 24.07], [-0.92, 11.25, 24.11], [-2.96, 14.17, 24.85], [4.14, 9.48, 24.06], [-1.9, 5.93, 46.3], [-10.18, 10.51, 45.66], [-6.23, 11.92, 45.66], [2.03, 7.35, 46.29], [-6.88, 13.75, 44.2], [-1.44, 4.64, 44.23], [2.5, 6.03, 44.26], [1.01, 3.99, 44.17], [2.0, 7.42, 42.24], [-6.37, 12.28, 42.22], [1.52, 2.53, 42.21], [-1.94, 6.04, 42.21], [1.0, 3.97, 40.27], [2.5, 6.02, 40.27], [-1.45, 4.62, 40.26], [-6.87, 13.71, 40.26], [-1.95, 6.06, 38.31], [1.52, 2.54, 38.31], [-6.37, 12.29, 38.3], [2.0, 7.45, 38.3], [-6.87, 13.73, 36.35], [-1.43, 4.64, 36.35], [2.51, 6.02, 36.35], [1.02, 3.97, 36.34], [2.0, 7.46, 34.4], [-6.35, 12.3, 34.39], [1.53, 2.54, 34.39], [-1.93, 6.06, 34.39], [1.03, 3.98, 32.44], [2.52, 6.03, 32.44], [-1.42, 4.63, 32.43], [-6.84, 13.72, 32.43], [-1.91, 6.03, 30.46], [1.53, 2.57, 30.4], [-6.36, 12.3, 30.47], [2.04, 7.42, 30.45], [-6.84, 13.78, 28.48], [-1.32, 4.59, 28.49], [2.5, 5.97, 28.46], [1.08, 3.91, 28.3], [2.01, 7.32, 26.43], [3.6, 9.1, 27.13], [1.67, 2.48, 26.22], [-1.96, 6.06, 26.62], [-3.87, 11.5, 46.3], [-0.33, 7.72, 45.66], [3.63, 9.13, 45.66], [-5.85, 4.56, 46.29], [-2.94, 2.6, 44.2], [-3.41, 10.22, 44.23], [0.53, 11.6, 44.26], [-0.96, 9.56, 44.17], [-5.88, 4.64, 42.24], [3.49, 9.49, 42.22], [-0.45, 8.11, 42.21], [-3.91, 11.62, 42.21], [-0.97, 9.54, 40.27], [0.53, 11.6, 40.27], [-3.42, 10.19, 40.26], [-2.93, 2.57, 40.26], [-3.92, 11.63, 38.31], [-0.45, 8.12, 38.31], [3.49, 9.5, 38.3], [-5.88, 4.66, 38.3], [-2.93, 2.58, 36.35], [-3.4, 10.21, 36.35], [0.54, 11.59, 36.35], [-0.95, 9.54, 36.34], [-5.88, 4.67, 34.4], [3.5, 9.51, 34.39], [-0.44, 8.11, 34.39], [-3.9, 11.63, 34.39], [-0.94, 9.55, 32.44], [0.55, 11.61, 32.44], [-3.39, 10.21, 32.43], [-2.9, 2.58, 32.43], [-3.91, 11.66, 30.52], [-0.41, 8.09, 30.52], [3.5, 9.5, 30.49], [-5.87, 4.68, 30.49], [-2.94, 2.62, 28.52], [-3.39, 10.23, 28.59], [0.5, 11.67, 28.49], [-0.94, 9.62, 28.58], [-5.92, 4.68, 26.55], [-4.33, 6.45, 27.06], [-0.3, 7.77, 27.22], [-3.81, 11.38, 26.52], [0.07, 0.35, 46.3], [-2.3, 13.3, 45.66], [-4.26, 6.34, 45.66], [-7.82, 10.13, 46.29], [-4.91, 8.17, 44.2], [-5.38, 15.79, 44.23], [-7.35, 8.82, 44.26], [-8.84, 6.77, 44.17], [-7.86, 10.21, 42.24], [-4.4, 6.7, 42.22], [-2.42, 13.68, 42.21], [0.04, 0.47, 42.21], [-8.86, 6.76, 40.27], [-7.36, 8.81, 40.27], [-5.39, 15.77, 40.26], [-4.9, 8.14, 40.26], [0.02, 0.49, 38.31], [-2.42, 13.69, 38.31], [-4.4, 6.71, 38.3], [-7.85, 10.23, 38.3], [-4.9, 8.15, 36.35], [-5.37, 15.78, 36.35], [-7.35, 8.81, 36.35], [-8.83, 6.75, 36.34], [-7.85, 10.25, 34.4], [-4.38, 6.73, 34.39], [-2.41, 13.69, 34.39], [0.05, 0.48, 34.39], [-8.83, 6.77, 32.44], [-7.33, 8.82, 32.44], [-5.36, 15.78, 32.43], [-4.87, 8.15, 32.43], [0.04, 0.51, 30.48], [-2.42, 13.72, 30.45], [-4.37, 6.7, 30.49], [-7.85, 10.24, 30.48], [-4.92, 8.23, 28.59], [-5.33, 15.83, 28.52], [-7.37, 8.79, 28.53], [-8.85, 6.75, 28.43], [-7.77, 10.2, 26.61], [-6.12, 11.94, 27.04], [-2.58, 13.58, 26.47], [0.11, 0.47, 26.47]], "largest_force_eV_per_A": 0.071}, "notes_on_the_results": {"known_limit": "Where our DFT code holds a lanthanide's 4f shell in the core, it uses pslibrary's PAW files with an added f projector. That projector was set by agreement with VASP, so a repeat in VASP isn't wholly independent. "}, "run_times": ["structure search with the learned potential PET-MAD and D3 (332 atoms): 1,381 s on 16 vCPUs (AMD EPYC).", "r²SCAN+rVV10 potentials and edges of a bulk crystal in our DFT code (40 atoms): 13 s on 16 vCPUs (AMD EPYC).", "HSE06 band edges of a bulk crystal in our DFT code (40 atoms): 102 s on 60 vCPUs (AMD EPYC).", "r²SCAN+rVV10 potentials and edges of a bulk crystal in our DFT code (4 atoms): 7 s on 16 vCPUs (Intel Xeon).", "HSE06 band edges of a bulk crystal in our DFT code (4 atoms): 9 s on 16 vCPUs (AMD EPYC).", "r²SCAN+rVV10 relaxation of a slab in our DFT code, 3 runs (332 atoms): 3,506 to 19,431 s each on 60 vCPUs (AMD EPYC, Intel Xeon).", "r²SCAN+rVV10 single point of a slab in our DFT code, 2 runs (332 atoms): 1,023 to 7,415 s each on 60 vCPUs (AMD EPYC, Intel Xeon).", "r²SCAN+rVV10 relaxation of a slab in our DFT code, 2 runs (200 atoms): 1,888 to 2,636 s each on 16 vCPUs (AMD EPYC, Intel Xeon).", "r²SCAN+rVV10 single point of a slab in our DFT code, 2 runs (200 atoms): 460 to 798 s each on 16 vCPUs (AMD EPYC).", "r²SCAN+rVV10 relaxation of a slab in our DFT code (132 atoms): 240 s on 16 vCPUs (Intel Xeon).", "r²SCAN+rVV10 single point of a slab in our DFT code (132 atoms): 96 s on 16 vCPUs (AMD EPYC)."]}